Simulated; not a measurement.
{"series": "Ni clusters on θ-TaN(0001), with a full layer of NH in the places of the next N", "what_changes": "the number of atoms", "about": "These values are gathered from the members' own records, and the series may have further members that aren't given here. A pair of members is compared in the methods that have both. The methods disagree on it if two put it in opposite orders, each by more than any stated margin, and it's otherwise too close to tell if one is within that margin. Signs are counted likewise. A percentage is null where the mean size is within the margin. Agreement between methods doesn't show that they're right.", "quantities": [{"quantity": "heaped less flat, for the whole cluster (positive if flat is lower), in eV", "methods_and_checks": ["Slab DFT in our DFT code, on the lowest flat and heaped clusters that a search with learned potentials and DFT found. Each semilocal method relaxed those, and any hybrid's or VASP's values are single points. A positive binding is a gain. One that breaks or much stretches a bond of the slab counts as reacted, and is used only where no other was found, or where most clusters react. A cluster is heaped if an atom sits on top of others, or stands over 1.2 Å above one and clearly further from the slab, so an upright one counts. Any other is called flat, and can be tilted, puckered or even three-dimensional. Either may be a saddle. This method missed our own marks against measurements. In r²SCAN+rVV10, dimers' binding on metals had a median error of 47% (0.09 eV; always guessing the measured median gives 34%), too strong in 6 of 14, with the right sign in 10 of 11 changes over 0.1 eV. Lone atoms' binding, nearly all on metals, had a median error of 26% (0.53 eV; always guessing the measured median gives 15%), too strong in 21 of 26, with the right sign in 48 of 62 changes over 0.1 eV. Whether the flat cluster of six is the lower gave the observed wetting in 50 of 59 pairs, and wrongly said 'wets' in 9 and 'does not wet' in 0, while guessing that metals alone are wetted gets 50. No nitride, silica or passivated face was among these. The search can miss a form's lowest cluster, and the slab, its mesh or a sheet's cell can be too small. A search of twice the effort from another seed, on 25 random pairs whose surface mostly stays intact, ended over 0.1 eV lower for 8 of 129 structures and as much higher for 1 (by at most 1.2 eV, or 11% of that one's binding against free atoms). It found 6 forms that the first hadn't, and missed 3. With a denser mesh (and a metal one layer thicker) or a wider sheet, the binding per atom of 12 clusters of four against free atoms moved by at most 0.09 eV (2%). Heaped less flat moved by at most 0.11 eV (10% of its mean size), but for one case whose new search missed the lowest heap, by 2.0 eV."], "members": [{"member": "3 atoms", "note": "A reacted structure lies 0.7 eV lower in PBEsol. Its own record lists doubts.", "PBEsol": 1.57, "r²SCAN+rVV10": 1.13, "RPBE": 0.95}, {"member": "4 atoms", "note": "A reacted structure lies 0.9 eV lower in PBEsol. Its own record lists doubts.", "PBEsol": 0.0, "r²SCAN+rVV10": -0.31, "RPBE": -0.61}], "agreement": {"margin": 0.05, "r²SCAN+rVV10 against PBEsol": {"on_each_member's_sign": {"agree": 1, "disagree": 0, "too_close_to_tell": 1}, "on_each_pair's_order": {"agree": 1, "disagree": 0}, "mean_difference": -0.375, "mean_absolute_difference_as_percent_of_the_mean_size": 47.8, "mean_absolute_difference_in_changes_between_members_as_percent_of_their_mean_size": 8.3}, "RPBE against PBEsol": {"on_each_member's_sign": {"agree": 1, "disagree": 0, "too_close_to_tell": 1}, "on_each_pair's_order": {"agree": 1, "disagree": 0}, "mean_difference": -0.615, "mean_absolute_difference_as_percent_of_the_mean_size": 78.3, "mean_absolute_difference_in_changes_between_members_as_percent_of_their_mean_size": 0.6}}}, {"quantity": "energy per atom over the bulk metal, in eV", "methods_and_checks": ["Slab DFT in our DFT code, on the lowest flat and heaped clusters that a search with learned potentials and DFT found. Each semilocal method relaxed those, and any hybrid's or VASP's values are single points. A positive binding is a gain. One that breaks or much stretches a bond of the slab counts as reacted, and is used only where no other was found, or where most clusters react. A cluster is heaped if an atom sits on top of others, or stands over 1.2 Å above one and clearly further from the slab, so an upright one counts. Any other is called flat, and can be tilted, puckered or even three-dimensional. Either may be a saddle. This method missed our own marks against measurements. In r²SCAN+rVV10, dimers' binding on metals had a median error of 47% (0.09 eV; always guessing the measured median gives 34%), too strong in 6 of 14, with the right sign in 10 of 11 changes over 0.1 eV. Lone atoms' binding, nearly all on metals, had a median error of 26% (0.53 eV; always guessing the measured median gives 15%), too strong in 21 of 26, with the right sign in 48 of 62 changes over 0.1 eV. Whether the flat cluster of six is the lower gave the observed wetting in 50 of 59 pairs, and wrongly said 'wets' in 9 and 'does not wet' in 0, while guessing that metals alone are wetted gets 50. No nitride, silica or passivated face was among these. The search can miss a form's lowest cluster, and the slab, its mesh or a sheet's cell can be too small. A search of twice the effort from another seed, on 25 random pairs whose surface mostly stays intact, ended over 0.1 eV lower for 8 of 129 structures and as much higher for 1 (by at most 1.2 eV, or 11% of that one's binding against free atoms). It found 6 forms that the first hadn't, and missed 3. With a denser mesh (and a metal one layer thicker) or a wider sheet, the binding per atom of 12 clusters of four against free atoms moved by at most 0.09 eV (2%). Heaped less flat moved by at most 0.11 eV (10% of its mean size), but for one case whose new search missed the lowest heap, by 2.0 eV."], "members": [{"member": "3 atoms", "note": "A reacted structure lies 0.7 eV lower in PBEsol. Its own record lists doubts.", "PBEsol": 1.61, "r²SCAN+rVV10": 1.68, "RPBE": 1.76}, {"member": "4 atoms", "note": "A reacted structure lies 0.9 eV lower in PBEsol. Its own record lists doubts.", "PBEsol": 1.89, "r²SCAN+rVV10": 1.88, "RPBE": 1.91}, {"member": "5 atoms", "note": "A reacted structure lies 2.0 eV lower in PBEsol. Its own record lists doubts.", "PBEsol": 2.0, "r²SCAN+rVV10": 1.96, "RPBE": 1.91}, {"member": "6 atoms", "note": "A reacted structure lies 3.1 eV lower in PBEsol. Its own record lists doubts.", "PBEsol": 1.97, "r²SCAN+rVV10": 1.88, "RPBE": 1.78}], "agreement": {"margin": 0.04, "r²SCAN+rVV10 against PBEsol": {"on_each_member's_sign": {"agree": 4, "disagree": 0}, "on_each_pair's_order": {"agree": 4, "disagree": 0, "too_close_to_tell": 2}, "mean_difference": -0.0175, "mean_absolute_difference_as_percent_of_the_mean_size": 2.8, "mean_absolute_difference_in_changes_between_members_as_percent_of_their_mean_size": 40.8}, "RPBE against PBEsol": {"on_each_member's_sign": {"agree": 4, "disagree": 0}, "on_each_pair's_order": {"agree": 2, "disagree": 1, "too_close_to_tell": 3}, "mean_difference": -0.0275, "mean_absolute_difference_as_percent_of_the_mean_size": 6.0, "mean_absolute_difference_in_changes_between_members_as_percent_of_their_mean_size": 90.4}}}, {"quantity": "binding of the last atom, against a lone adatom, in eV", "methods_and_checks": ["Slab DFT in our DFT code, on the lowest flat and heaped clusters that a search with learned potentials and DFT found. Each semilocal method relaxed those, and any hybrid's or VASP's values are single points. A positive binding is a gain. One that breaks or much stretches a bond of the slab counts as reacted, and is used only where no other was found, or where most clusters react. A cluster is heaped if an atom sits on top of others, or stands over 1.2 Å above one and clearly further from the slab, so an upright one counts. Any other is called flat, and can be tilted, puckered or even three-dimensional. Either may be a saddle. This method missed our own marks against measurements. In r²SCAN+rVV10, dimers' binding on metals had a median error of 47% (0.09 eV; always guessing the measured median gives 34%), too strong in 6 of 14, with the right sign in 10 of 11 changes over 0.1 eV. Lone atoms' binding, nearly all on metals, had a median error of 26% (0.53 eV; always guessing the measured median gives 15%), too strong in 21 of 26, with the right sign in 48 of 62 changes over 0.1 eV. Whether the flat cluster of six is the lower gave the observed wetting in 50 of 59 pairs, and wrongly said 'wets' in 9 and 'does not wet' in 0, while guessing that metals alone are wetted gets 50. No nitride, silica or passivated face was among these. The search can miss a form's lowest cluster, and the slab, its mesh or a sheet's cell can be too small. A search of twice the effort from another seed, on 25 random pairs whose surface mostly stays intact, ended over 0.1 eV lower for 8 of 129 structures and as much higher for 1 (by at most 1.2 eV, or 11% of that one's binding against free atoms). It found 6 forms that the first hadn't, and missed 3. With a denser mesh (and a metal one layer thicker) or a wider sheet, the binding per atom of 12 clusters of four against free atoms moved by at most 0.09 eV (2%). Heaped less flat moved by at most 0.11 eV (10% of its mean size), but for one case whose new search missed the lowest heap, by 2.0 eV."], "members": [{"member": "4 atoms", "note": "A reacted structure lies 0.9 eV lower in PBEsol. Its own record lists doubts.", "PBEsol": -0.53, "RPBE": 0.05}, {"member": "5 atoms", "note": "A reacted structure lies 2.0 eV lower in PBEsol. Its own record lists doubts.", "PBEsol": -0.26, "RPBE": 0.51}, {"member": "6 atoms", "note": "A reacted structure lies 3.1 eV lower in PBEsol. Its own record lists doubts.", "PBEsol": 0.37, "RPBE": 1.27}]}]}